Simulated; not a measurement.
{"formula": "Fr3BiF7", "space_group": "Cm", "property": "effective masses", "method": {"name": "r²SCAN without spin–orbit coupling or phonons, as the bare bands' conductivity masses, averaged over each edge's carriers at 300 K", "program": "The DFT code and BoltzTraP2 26.3.1"}, "notes": ["A carrier's mass is the harmonic mean over directions.", "The distance to the next band is the least at one k-point, among the states within 0.1 eV of the edge.", "Spin–orbit coupling on its heavy atoms can change the masses markedly.", "The moments are held in their order, which a real crystal may have lost at 300 K. Another order, even of nearly the same energy, can halve or double a heavy mass.", "Values are capped at 50 mₑ. A heavier mass is only rough, and the interpolation's noise can make it far too light.", "The remaining notes are on the crystal's structure and ground state.", "Nearly all the compounds of Fr from which the hull is built are copies of like elements' compounds, so a missing competing phase is likelier than usual.", "r²SCAN can choose the wrong magnetic order, or give one to a crystal that really has none."], "caution": "Some of these results are doubtful; see the notes after them.", "values": {"electron_mass_mₑ": 6.2, "electron_masses_by_direction_mₑ": {"along a": 2.7, "along b": 8.9, "normal to the ab plane": "over 50"}, "electron_density_of_states_mass_mₑ": 4.7, "effective_density_of_conduction_states_at_300_K_per_cm3": 2.6e+20, "distance_to_the_next_conduction_band_of_its_spin_eV": 4.44, "hole_mass_mₑ": 9.2, "hole_masses_by_direction_mₑ": {"along a": 3.9, "along b": 17, "normal to the ab plane": "over 50"}, "hole_density_of_states_mass_mₑ": 11, "effective_density_of_valence_states_at_300_K_per_cm3": 8.6e+20, "distance_to_the_next_valence_band_of_its_spin_eV": 1.5}, "structure": {"cell": {"a": 10.111, "b": 9.427, "c": 7.48, "beta": 131.19}, "sites": [["Fr", "2a", 0, 0, 0], ["Fr", "4b", 0.0105, 0.2612, 0.5487], ["Bi", "2a", 0.5448, 0, 0.0937], ["F", "2a", 0.3676, 0, 0.1656], ["F", "2a", 0.7071, 0, 0.9995], ["F", "2a", 0.8048, 0, 0.4731], ["F", "4b", 0.1068, 0.2804, 0.2345], ["F", "4b", 0.3707, 0.1413, 0.7904]], "relaxed_in": "r²SCAN", "starting_structure": "a guess, made by putting other elements into another crystal's structure, with its cell estimated from like compounds, by learned potentials and a fit to DFT's volumes"}, "ground_state": {"method": "r²SCAN", "program": "dft", "energy_above_hull_meV_per_atom": 38, "magnetic_order": "antiferromagnetic"}, "notes_on_the_results": {"notes": ["Electrons: 2.73 mₑ along a, 8.90 along b and 110 normal to the ab plane, with a harmonic mean of 6.15. Their density-of-states mass, with all bands and valleys, is 4.73 mₑ. At the edge's own wavevector, the next band of its spin lies 4.77 eV higher. Among the states within 0.1 eV of the edge, that vertical distance falls to about 4.44 eV.", "Holes: 3.87 mₑ along a, 17.4 along b and 110 normal to the ab plane, with a harmonic mean of 9.24. Their density-of-states mass, with all bands and valleys, is 10.6 mₑ. At the edge's own wavevector, the next band of its spin lies 1.62 eV lower. Among the states within 0.1 eV of the edge, that vertical distance falls to about 1.50 eV.", "The gap of these bands, 0.49 eV, is well under HSE06's, 1.33, so their edges may be other states than the real ones, or have other shapes.", "The magnetic cell is twice as large as the crystal's primitive cell. That folds the bands, so the next band can be the same one, brought from another wavevector.", "The remaining notes are on the crystal's structure and ground state.", "Each spin is spread over several atoms or lies between them. The spin density's absolute value adds up to 1.10 μB per formula unit, and the moments within atomic spheres, without their signs, to 0.88. The state that counts as parallel spins has a net moment of 1.00 μB per formula unit.", "In r²SCAN, a gap as narrow as this crystal's is often half the real one, or less.", "By the formula's charges, its Bi has a partly filled s shell, so in the real crystal those ions may split into two valences, and have no moments. In our tests the lowest forms of BaBiO₃, SrBiO₃ and BiO₂ had two Bi sites and no moments.", "Another opposed order of its spins, which wasn't relaxed, may lie as low, and would have somewhat different moments and bands."], "on_the_method": {"known_error": "We have no test on magnets or on bands as narrow as its electrons' and holes', whose masses depend strongly on the functional, and whose real carriers often hop as small polarons."}}, "run_times": {"this_property": ["r²SCAN single point with band energies, 2 runs (22 atoms, 72 k-points, spin-polarised): 10 min (bands at 18 k-points) and 14 min (bands at 33 k-points) on 4 vCPUs (Intel Xeon).", "r²SCAN single point with band energies, 3 runs (22 atoms, 72 k-points, spin-polarised): from 8.5 min (bands at 212 k-points) to 23 min (bands at 320 k-points) on 16 vCPUs (Intel Xeon), summing to 54 min.", "BoltzTraP2, band interpolation and Boltzmann transport (22 atoms, 4 bands, 223 irreducible k-points): 3 s on 4 vCPUs (AMD EPYC).", "Together these used 16 vCPU-hours."]}}